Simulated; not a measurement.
{"formula": "NaBa3TaS6", "space_group": "R-3c", "property": "effective masses", "method": {"name": "r²SCAN+rVV10 without spin–orbit coupling or phonons, as the bare bands' conductivity masses, averaged over each edge's carriers at 300 K", "program": "The DFT code and BoltzTraP2 26.3.1", "known_error": "In our tests against HSE06 with spin–orbit coupling, r²SCAN's mean masses were 8% off for the electrons of 12 semiconductors and 13% off for the holes of nine, which were mostly too light."}, "notes": ["A carrier's mass is the harmonic mean over directions.", "The distance to the next band is the least at one k-point, among the states within 0.1 eV of the edge.", "Spin–orbit coupling on its heavy atoms can change the masses markedly.", "Coordinates of k are in the reciprocal axes of the conventional cell.", "The remaining notes are on the crystal's structure and ground state.", "The gap in r²SCAN+rVV10 is typically 20 to 30% too narrow, by our tests.", "With spin–orbit coupling a gap in r²SCAN+rVV10 is usually too narrow, so it needn't be nearer the real one than the gap without."], "caution": "Some of these results are doubtful; see the notes after them.", "structure": {"cell": {"a": 11.891, "c": 14.07}, "sites": [["Na", "6a", 0, 0, 0.25], ["Ba", "18e", 0.3702, 0, 0.25], ["Ta", "6b", 0, 0, 0], ["S", "36f", 0.0242, 0.1789, 0.397]], "relaxed_in": "r²SCAN+rVV10", "starting_structure": "a guess, made by putting other elements into another crystal's structure, and relaxing or resizing it with learned potentials"}, "values": {"electron_mass_mₑ": 0.96, "electron_masses_by_direction_mₑ": {"in the ab plane": 1.2, "along c": 0.7}, "electron_density_of_states_mass_mₑ": 1.6, "effective_density_of_conduction_states_at_300_K_per_cm3": 5.3e+19, "conduction_bottom_at": "Γ", "distance_to_the_next_conduction_band_eV": 0.0, "hole_mass_mₑ": 2.3, "hole_masses_by_direction_mₑ": {"in the ab plane": 2.9, "along c": 1.6}, "hole_density_of_states_mass_mₑ": 5.0, "effective_density_of_valence_states_at_300_K_per_cm3": 2.8e+20, "valence_top_at": "zone-boundary point k = (0.5, 0.5, 0)", "distance_to_the_next_valence_band_eV": 0.0}, "ground_state": {"method": "r²SCAN+rVV10", "program": "dft", "energy_above_hull_meV_per_atom": 0, "magnetic_order": "none"}, "notes_on_the_results": {"notes": ["Two bands meet at the conduction bottom, to within 5 meV.", "With spin–orbit coupling the valence top is at Γ, so the holes' masses may differ from these."]}, "run_times": {"this_property": ["r²SCAN+rVV10 single point with band energies, 6 runs (22 atoms, 3×3×3 k-mesh): from 10 s (bands at 16 k-points) to 58 s (bands at 320 k-points) on 16 vCPUs, summing to 3.2 min.", "BoltzTraP2, band interpolation and Boltzmann transport (22 atoms, 11 bands, 368 irreducible k-points): 7 s on 4 vCPUs (AMD EPYC).", "Together these used 51 vCPU-minutes."]}}